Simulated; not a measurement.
{"reaction": "RhCl(PF3)2 + (CH3)3CNH2 → Rh((CH3)3CNH)(PF3)2 + HCl", "what": "Protolysis in the gas: the (CH3)3CNH of (CH3)3CNH2 takes the place of Cl on Rh, and that leaves with its H.", "about": "One reaction of two uncharged molecules in the gas. The first is a precursor for atomic layer or chemical vapour deposition, a fragment of one or the product of its earlier exchanges, and the other a co-reactant, etchant, by-product or radical that it may meet. Such reactions run where doses overlap, and are only analogues of those on a surface. The reaction was listed by rule, so the same pair may react faster in another way, and its molecules may never have been made. Each is taken as a monomer, though some, such as BH3 and many of Al's, dimerise. Formulas show which atoms are joined, and no multiple bonds.", "method": {"program": "PySCF 2.15.1, in Gaussian basis sets with density fitting. Elements beyond Kr have scalar-relativistic core potentials, and lighter ones no relativity.", "search": "The learned potential OrbMol-v2 searched each molecule's shapes, conformers and spins. It sought the path from random guesses with the bonds half made, and by drawing the free molecules together, and followed each saddle down on both sides. Isomers of one complex are taken to interconvert freely.", "structures": "The lowest few forms of each molecule and the lowest path's saddles were relaxed in ωB97X-D3(BJ), in def2-TZVP with def2-SVP on C and H. So were that path's intermediates, and the reactants' complex and the deepest one where the potential binds them by over 34 kJ/mol, in one whole spin. That functional also gave the harmonic vibrations (by finite differences), the dipoles, the Mayer bond orders and the Hirshfeld charges, whose free atoms are spherical, spin-restricted Hartree–Fock ones.", "energies": "Single points on those structures in def2-TZVPD, with no counterpoise correction. ωB97M-V is the main method, and each molecule has the spin that is lowest in it. Open shells are unrestricted, and so is a singlet saddle, pair's complex or molecule with a partly filled d shell, where ωB97X-D3(BJ) finds that lower. Those states were tested for stability only in that functional, from which the others start. The d⁰ molecules of Cr, Ru and Os were tested too, unless a doubt says otherwise, but are taken as open shells only where all four functionals prefer that by 8 kJ/mol or more, since exact exchange favours it. Other singlet molecules are restricted and untested. r²SCAN has no exact exchange, and usually puts barriers too low. Spin–orbit coupling is left out, but for the levels of free O, OH and halogen atoms, which are from separate first-order PBE0 runs in our DFT code.", "thermal_terms": "Ideal gases at 1 bar, of rigid rotors with unscaled harmonic vibrations, each in one conformer. The entropy of modes under about 100 cm⁻¹ is damped by Grimme's formula. All the methods share these terms.", "rates": "Transition-state theory from the free reactants over each saddle, with Eckart's tunnelling. That is in series with their meeting, as hard spheres 5 Å across, and with the products' parting, by detailed balance with such a meeting (or for a single product, with its falling apart at kT/h). They're forward rates, in the limit of high pressure, with any complex in a steady state. An error of 10 kJ/mol changes one eightfold at 300 °C. The shared entropies' error can be tenfold too, and isn't in the spread."}, "known_errors": ["Against measurements on small molecules, ωB97M-V missed three of our five marks. Its reaction enthalpies are off by 7 kJ/mol on average (8%) in 27 cases with no transition metal, which passed, and by 20 (24%) in 14 with one, which missed. Its 16 rates of abstraction are off threefold on average, which passed. Its 12 other rates are off twentyfold, and their changes between like cases by 106%, which missed. The worst are its only two of transition metals: Ti(NMe2)4 with NH3 is ten million times too slow, for no known reason, and Fe(CO)4 with H2, which changes spin, 20,000 times too fast. Its 20 activation energies are off by 7 kJ/mol (42%), which missed. In that order CCSD(T), which lacks that Ti case, is off by 6%, 16%, elevenfold, eightfold and 21%. Four more cases have no calculated rate. Nearly all the rates are of silanes and germanes, and none is of Mo, W, Ru, Rh or Ir, nor of an exchange between centres, a silylation, an addition to an oxo or a transfer of O.", "In 47 random cases with a rate, most of them small, a separate search from other random starts gave one over ten times higher in 1 (2%), by 300,000 times, and over ten times lower in 2.", "DFT refines only the potential's lowest saddle for a stage, unless that fails. "], "molecules": {"RhCl(PF3)2": {"spin": "singlet", "reacting_bonds": ["Rh–Cl 2.26 Å, order 0.86"], "charges_e": ["Rh +0.13"], "dipole_D": 2.99, "symmetry_number": 1}, "(CH3)3CNH2": {"spin": "singlet", "reacting_bonds": ["H–N 1.02 Å, order 0.99"], "dipole_D": 1.29, "symmetry_number": 1}, "Rh((CH3)3CNH)(PF3)2": {"spin": "singlet", "reacting_bonds": ["Rh–N 1.91 Å, order 0.99"], "charges_e": ["Rh +0.11"], "dipole_D": 2.09, "symmetry_number": 1}, "HCl": {"spin": "singlet", "reacting_bonds": ["H–Cl 1.28 Å, order 0.99"], "dipole_D": 1.26, "symmetry_number": 1}}, "reaction_enthalpy_at_298_K_kJ_mol": {"ωB97M-V": 76.0, "PW6B95-D3(BJ)": 68.7, "PBE0-D3(BJ)": 66.0, "r²SCAN-D4": 56.1, "range": "19.9 kJ/mol, 30% of their mean size", "signs": "agree"}, "of_which_zero_point_kJ_mol": -12.8, "reaction_entropy_at_298_K_J_mol_K": -32.3, "ωB97M-V_reaction_free_energy_at_1_bar_kJ_mol": {"100 °C": 88.7, "200 °C": 92.6, "300 °C": 96.5, "400 °C": 100.4}, "paths": [{"whole_spin": "singlet", "tries": 72, "path": "The lowest found. A lower one may exist.", "stages": [{"no_barrier": "On the potential the free products can fall together into the reactants' complex with no barrier. ωB97X-D3(BJ) single points at 23 places on that approach, from +5 to -276 kJ/mol over those molecules in their lowest spins, show none over 4 kJ/mol, though one between two of them wouldn't show, and that functional and basis tend to bind more than ωB97M-V does."}], "lowest_complexes_found": [{"what": "the reactants' complex", "enthalpy_over_the_free_reactants_at_298_K_kJ_mol": {"ωB97M-V": -169.3, "PW6B95-D3(BJ)": -164.6, "PBE0-D3(BJ)": -166.9, "r²SCAN-D4": -166.6, "range": "4.7 kJ/mol, 3% of their mean size", "signs": "agree"}, "entropy_at_298_K_J_mol_K": -192.1, "parting": ["Rh–Cl 2.34 Å, order 0.72", "H–N 1.02 Å, order 0.93"], "forming": ["Rh–N 2.15 Å, order 0.43", "H–Cl 2.55 Å, order 0.04"], "charge_on_the_first_reactants_atoms_e": -0.24}]}], "rates": {"no_saddle": "The methods enter only by the reaction's free energy, so their agreement says nothing of the rate's error.", "°C": [100, 200, 300, 400], "log10_rate_constant_cm3_per_molecule_and_s": {"ωB97M-V": [-21.8, -19.6, -18.1, -17.1], "PW6B95-D3(BJ)": [-20.8, -18.8, -17.5, -16.5], "PBE0-D3(BJ)": [-20.4, -18.5, -17.2, -16.3], "r²SCAN-D4": [-19.0, -17.4, -16.3, -15.5], "range": [2.8, 2.2, 1.8, 1.6]}, "ωB97M-V_log10_chance_per_collision": [-12.3, -10.1, -8.7, -7.7], "ωB97M-V_limited_at_300_°C_by": "the products' parting, so this is only a ceiling, and the need to line up can make the real rate far lower"}, "doubts": ["Some of these results are doubtful; see the notes after them."], "notes_on_the_results": {"doubts": ["At 100 °C and 1 bar a complex's free energy in ωB97M-V is 97 kJ/mol under both the free reactants' and the products'. So once collisions have cooled it the pair can be held there, and the products may come far more slowly than this rate, which counts only free reactants."]}, "run_times": ["search over shapes, conformers and spins, with the learned potential OrbMol-v2, 4 runs (2 to 24 atoms): 10 to 104 s each on 4 vCPUs (AMD EPYC, Intel Xeon).", "ωB97X-D3(BJ) relaxations and vibrations, and single points in four functionals, in PySCF (10 atoms): 1,721 s on 16 vCPUs (AMD EPYC).", "ωB97X-D3(BJ) relaxations and vibrations, and single points in four functionals, in PySCF, 2 runs (2 to 16 atoms): 8 to 340 s each on 4 vCPUs (AMD EPYC).", "ωB97X-D3(BJ) relaxations and vibrations, and single points in four functionals, in PySCF (24 atoms): 5,727 s on 32 vCPUs (AMD EPYC).", "search for a reaction's path, with the learned potential OrbMol-v2 (26 atoms): 594 s on 16 vCPUs (Intel Xeon).", "ωB97X-D3(BJ) single points along a path, in PySCF (26 atoms): 2,436 s on 32 vCPUs (AMD EPYC).", "ωB97X-D3(BJ) relaxation of a complex, its vibrations, and single points in four functionals, in PySCF (26 atoms): 3,844 s on 32 vCPUs (AMD EPYC)."]}